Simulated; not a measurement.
{"title": "I dissolved in Ti₂AlC, between its sites and at its vacancies", "series": ["I in conducting carbides, at vacancies", "I in conducting carbides, between the sites", "Light impurities in Ti₂AlC, at Al vacancies", "Light impurities in Ti₂AlC, at C vacancies", "Light impurities in Ti₂AlC, at Ti vacancies", "Light impurities in Ti₂AlC, between the sites"], "method": "Plane-wave PAW DFT in VASP 6.6.1, in a neutral periodic cell of the ideal crystal, of fixed size, with no spin–orbit coupling. The supercells have no spin, though PBEsol tested the guest's main structures for a moment. The learned potentials PET-OMat-S 1.0 and PET-MAD-S 1.6 proposed structures and shaped the optimiser's steps, and give none of the values. r²SCAN relaxed them with quicker settings: a coarse 2×2×2 k-mesh, a smearing of 0.2 eV, a cutoff of 400 eV, and softer PAW datasets, some with fewer semicore shells. Those also gave the guest's force constants, by central differences with the host held still. Its final energies are single points at 500 eV, with the recommended or harder datasets, on a 5×5×4 mesh in the coarse mesh's density (Harris's energy), extrapolated from a smearing of 0.1 eV to none. For those each structure was given any symmetry that it had within 0.1 Å, and stretched to those datasets' lattice, which was relaxed at 800 eV. r²SCAN+rVV10, PBEsol and RPBE gave single points at those structures on the coarse mesh, stretched to each one's own lattice (for r²SCAN+rVV10 only to first order, by the pressure), and take r²SCAN's correction for the mesh and its force constants. Each relaxed its own gases and elements.", "search": "Each potential relaxed the guest from starts all over the crystal and within 2.8 Å of each vacancy, and shook the lowest forms. Forms with a neighbour of another element in the vacancy, and the guest at that neighbour's site, were also sought. r²SCAN screened the unlike low ones by single points, and relaxed the likeliest. A lower form can be missed, and the guest meets no other defect or guest. Twenty random cases were searched again, harder and from another seed but with the same potentials. They gave no lower interstitial, and one trap that was 0.04 eV lower. ", "definitions": "A solution energy is that of putting one guest atom in the crystal, in the lowest form found, and is positive where that costs energy. It's static unless it has the zero-point energies, of the guest and the gas alone. At a vacancy the guest may take the empty site or lie beside it, and the removed atom joins its own pure element (face-centred cubic Al; diamond; hexagonal close-packed Ti), so those energies are lower in a crystal that is poor in that element, and the sites are not for one equilibrium. A binding energy is that gained when an interstitial guest meets a vacancy that is already there. A solubility is the guests per host atom in equilibrium with 1 bar of each named gas, for an ideal gas and guests that don't meet. Above about −2 it only says how far the guest's activity must fall for the solution to be dilute, and any compound that the guest forms with the host would cap it. Values at a temperature count the guest's own harmonic vibrations and its equivalent places, but not the host's vibrations, expansion, melting or changes of phase, which can be worth a decade or two. A relaxation volume is the defect's swelling of the crystal at a fixed shape: the rise in the cell's pressure times its volume, over the bulk modulus for an even scaling of the perfect crystal. A free crystal's can differ much where the crystal is anisotropic or its atoms shift under pressure, and a small one even in sign. The strain energy is roughly what the even swelling would release, and hasn't been taken off.", "known_errors": "We found no sound measurement for this sort of guest and host, so these values are unchecked. In tests, a still finer mesh moved solution and binding energies by up to 0.07 eV (6%) in eight cases, harder datasets at 600 eV by up to 0.04 eV (1%) in six, and a self-consistent density moved five solution energies by up to 0.03 eV (1%). Seventeen metals' vacancies were within 3% of a second program's. The fine mesh's own correction can be 0.6 eV (20 to 60%), so the other methods, which borrow it, aren't wholly independent. The cell's size wasn't tested. Relaxation volumes come from the coarse mesh, and were up to 12% off for five interstitials, and probably about 20% for copper's vacancy, though one doubtful test gave 50%.", "doubts": ["Some of these results are doubtful; see the notes after them."], "host": {"name": "Ti₂AlC", "structure": "layered MAX phase", "space_group": "P6_3/mmc (194)", "r²SCAN lattice constants, Å": [3.057, 3.057, 13.713], "r²SCAN bulk modulus, under a uniform stretch with no relaxation, GPa": 170, "supercell": "128 sites, about 12 Å or more from their images", "formation energy, eV per atom": {"r²SCAN": -0.82, "r²SCAN+rVV10": -0.82, "PBEsol": -0.76, "RPBE": -0.73}, "r²SCAN mean Bader charges, e": {"Ti": 1.42, "Al": -0.82, "C": -2.02}}, "forms": {"as an interstitial": {"solution energy, eV": {"from I₂ gas": {"static": {"r²SCAN": 1.47, "r²SCAN+rVV10": 1.19, "PBEsol": 1.01, "RPBE": 1.86}, "with zero-point energies": {"r²SCAN": 1.48, "r²SCAN+rVV10": 1.2, "PBEsol": 1.02, "RPBE": 1.87}}, "from HI, leaving H₂": {"static": {"r²SCAN": 1.55, "r²SCAN+rVV10": 1.26, "PBEsol": 1.09, "RPBE": 1.9}, "with zero-point energies": {"r²SCAN": 1.56, "r²SCAN+rVV10": 1.27, "PBEsol": 1.1, "RPBE": 1.91}}}, "agreement": "r²SCAN, r²SCAN+rVV10, PBEsol and RPBE put the static solution energy from I₂ gas from 1.01 to 1.86 eV, a spread of 58% of r²SCAN's value.", "log₁₀ of the solubility in this form": {"under I₂": {"100 °C": {"r²SCAN": -25.0, "r²SCAN+rVV10": -21.2, "PBEsol": -18.7, "RPBE": -30.3}, "400 °C": {"r²SCAN": -16.0, "r²SCAN+rVV10": -13.9, "PBEsol": -12.5, "RPBE": -18.9}, "800 °C": {"r²SCAN": -11.7, "r²SCAN+rVV10": -10.4, "PBEsol": -9.5, "RPBE": -13.5}}, "under HI and H₂": {"100 °C": {"r²SCAN": -26.7, "r²SCAN+rVV10": -22.8, "PBEsol": -20.5, "RPBE": -31.5}, "400 °C": {"r²SCAN": -17.1, "r²SCAN+rVV10": -14.9, "PBEsol": -13.7, "RPBE": -19.8}, "800 °C": {"r²SCAN": -12.6, "r²SCAN+rVV10": -11.2, "PBEsol": -10.4, "RPBE": -14.2}}}, "r²SCAN's lowest form": {"form": "The guest is on a site of Al, 0.02 Å from its centre. Sites with no atom of their own within 0.7 Å: Al (3.0 Å from the guest), Al (3.1 Å from the guest). An atom of Al (3.4 Å from the guest) lies off the sites, or shares one. An atom of Al (3.6 Å from the guest) lies off the sites, or shares one. An atom of Al (3.6 Å from the guest) lies off the sites, or shares one.", "guest's nearest atoms' distances, Å": {"Ti": [2.87, 2.87, 2.89, 2.89, 2.9, 2.9], "Al": [3.27, 3.28, 3.29, 3.3, 3.45, 3.58, 3.65]}, "guest's Bader charge, e": -1.0, "guest's Bader volume, Å³": 29.7, "quanta of the guest's vibrations, meV": [14, 14, 16], "relaxation volume, Å³": 12.1, "strain energy of the fixed cell, eV": 0.04, "atoms around the guest (x y z from it, Å)": "Ti 0.01 -1.78 2.25; Ti 0.01 -1.78 -2.25; Ti -1.56 0.91 2.25; Ti -1.56 0.91 -2.25; Ti 1.58 0.91 2.25; Ti 1.58 0.91 -2.25; Al -1.56 2.88 0.00; Al 1.59 2.86 0.00; Al -3.29 -0.06 0.00; Al 3.30 -0.04 0.00; Al -0.02 -3.45 0.00"}}, "at the Al vacancy": {"lone vacancy's formation energy, eV": {"r²SCAN": 3.06, "r²SCAN+rVV10": 3.17, "PBEsol": 3.02, "RPBE": 2.76}, "solution energy, with the making of the vacancy, eV": {"from I₂ gas": {"static": {"r²SCAN": 0.67, "r²SCAN+rVV10": 0.39, "PBEsol": 0.11, "RPBE": 0.99}, "with zero-point energies": {"r²SCAN": 0.69, "r²SCAN+rVV10": 0.41, "PBEsol": 0.12, "RPBE": 1.0}}, "from HI, leaving H₂": {"static": {"r²SCAN": 0.75, "r²SCAN+rVV10": 0.46, "PBEsol": 0.2, "RPBE": 1.02}, "with zero-point energies": {"r²SCAN": 0.76, "r²SCAN+rVV10": 0.47, "PBEsol": 0.21, "RPBE": 1.04}}}, "binding energy, eV": {"static": {"r²SCAN": 3.85, "r²SCAN+rVV10": 3.96, "PBEsol": 3.91, "RPBE": 3.63}, "with zero-point energies": {"r²SCAN": 3.85, "r²SCAN+rVV10": 3.96, "PBEsol": 3.92, "RPBE": 3.63}}, "agreement": "r²SCAN, r²SCAN+rVV10, PBEsol and RPBE put the static binding energy from 3.63 to 3.96 eV, a spread of 9% of r²SCAN's value.", "log₁₀ of the vacancies per host atom that would trap half of the guests": {"100 °C": {"r²SCAN": -52.2, "r²SCAN+rVV10": -53.6, "PBEsol": -53.0, "RPBE": -49.1}, "400 °C": {"r²SCAN": -29.0, "r²SCAN+rVV10": -29.8, "PBEsol": -29.5, "RPBE": -27.3}, "800 °C": {"r²SCAN": -18.2, "r²SCAN+rVV10": -18.7, "PBEsol": -18.5, "RPBE": -17.2}}, "in r²SCAN": {"form": "The guest is on a site of Al, 0.0 Å from its centre.", "guest's nearest atoms' distances, Å": {"Ti": [2.89, 2.89, 2.89, 2.89, 2.89, 2.89], "Al": [3.31, 3.31, 3.31, 3.31, 3.31, 3.31]}, "guest's Bader charge, e": -1.03, "guest's Bader volume, Å³": 29.9, "quanta of the guest's vibrations, meV": [14, 14, 16], "relaxation volume, Å³": 2.2, "strain energy of the fixed cell, eV": 0.0, "atoms around the guest (x y z from it, Å)": "Ti 0.00 1.81 2.25; Ti 1.57 -0.91 2.25; Ti -1.57 -0.91 2.25; Ti 0.00 1.81 -2.25; Ti 1.57 -0.91 -2.25; Ti -1.57 -0.91 -2.25; Al 1.59 -2.91 0.00; Al -1.72 2.83 0.00; Al -1.59 -2.91 0.00; Al -3.31 0.07 0.00; Al 1.72 2.83 0.00; Al 3.31 0.07 0.00"}}, "at the C vacancy": {"lone vacancy's formation energy, eV": {"r²SCAN": 3.38, "r²SCAN+rVV10": 3.4, "PBEsol": 3.17, "RPBE": 3.0}, "solution energy, with the making of the vacancy, eV": {"from I₂ gas": {"static": {"r²SCAN": 4.86, "r²SCAN+rVV10": 4.6, "PBEsol": 4.21, "RPBE": 4.87}, "with zero-point energies": {"r²SCAN": 4.87, "r²SCAN+rVV10": 4.62, "PBEsol": 4.22, "RPBE": 4.89}}, "from HI, leaving H₂": {"static": {"r²SCAN": 4.93, "r²SCAN+rVV10": 4.67, "PBEsol": 4.29, "RPBE": 4.91}, "with zero-point energies": {"r²SCAN": 4.95, "r²SCAN+rVV10": 4.68, "PBEsol": 4.3, "RPBE": 4.93}}}, "binding energy, eV": {"static": {"r²SCAN": 0.0, "r²SCAN+rVV10": -0.01, "PBEsol": -0.03, "RPBE": -0.02}, "with zero-point energies": {"r²SCAN": 0.0, "r²SCAN+rVV10": -0.01, "PBEsol": -0.03, "RPBE": -0.02}}, "agreement": "r²SCAN, r²SCAN+rVV10, PBEsol and RPBE put the static binding energy from -0.03 to 0.00 eV.", "note": "The guest is hardly bound, or repelled, at the places tried near that vacancy, and one further off may bind it more.", "in r²SCAN": {"form": "The guest is on a site of Al, 0.01 Å from its centre. Sites with no atom of their own within 0.7 Å: Al (3.1 Å from the guest), Al (3.1 Å from the guest), C (3.9 Å from the guest). An atom of Al (3.5 Å from the guest) lies off the sites, or shares one. An atom of Al (3.5 Å from the guest) lies off the sites, or shares one. An atom of Al (3.6 Å from the guest) lies off the sites, or shares one.", "guest's nearest atoms' distances, Å": {"Ti": [2.85, 2.86, 2.87, 2.88, 2.88, 2.89], "Al": [3.26, 3.27, 3.29, 3.3, 3.51, 3.53, 3.62]}, "guest's Bader charge, e": -1.03, "guest's Bader volume, Å³": 29.5, "quanta of the guest's vibrations, meV": [14, 15, 16], "relaxation volume, Å³": 10.1, "strain energy of the fixed cell, eV": 0.03, "atoms around the guest (x y z from it, Å)": "Ti -0.08 1.84 2.17; Ti 1.57 -0.95 2.20; Ti -0.01 1.80 -2.23; Ti 1.56 -0.90 -2.24; Ti -1.56 -0.88 2.25; Ti -1.58 -0.90 -2.25; Al -1.59 -2.85 0.00; Al 1.56 -2.87 0.00; Al 3.29 0.09 0.01; Al -3.30 0.05 0.01"}}, "at the Ti vacancy": {"lone vacancy's formation energy, eV": {"r²SCAN": 4.54, "r²SCAN+rVV10": 4.66, "PBEsol": 4.5, "RPBE": 4.2}, "solution energy, with the making of the vacancy, eV": {"from I₂ gas": {"static": {"r²SCAN": 2.54, "r²SCAN+rVV10": 2.29, "PBEsol": 1.99, "RPBE": 2.75}, "with zero-point energies": {"r²SCAN": 2.56, "r²SCAN+rVV10": 2.3, "PBEsol": 2.0, "RPBE": 2.77}}, "from HI, leaving H₂": {"static": {"r²SCAN": 2.62, "r²SCAN+rVV10": 2.36, "PBEsol": 2.07, "RPBE": 2.79}, "with zero-point energies": {"r²SCAN": 2.63, "r²SCAN+rVV10": 2.37, "PBEsol": 2.08, "RPBE": 2.81}}}, "binding energy, eV": {"static": {"r²SCAN": 3.47, "r²SCAN+rVV10": 3.56, "PBEsol": 3.52, "RPBE": 3.31}, "with zero-point energies": {"r²SCAN": 3.47, "r²SCAN+rVV10": 3.56, "PBEsol": 3.52, "RPBE": 3.31}}, "agreement": "r²SCAN, r²SCAN+rVV10, PBEsol and RPBE put the static binding energy from 3.31 to 3.56 eV, a spread of 7% of r²SCAN's value.", "log₁₀ of the vacancies per host atom that would trap half of the guests": {"100 °C": {"r²SCAN": -47.0, "r²SCAN+rVV10": -48.3, "PBEsol": -47.8, "RPBE": -44.9}, "400 °C": {"r²SCAN": -26.1, "r²SCAN+rVV10": -26.8, "PBEsol": -26.6, "RPBE": -25.0}, "800 °C": {"r²SCAN": -16.5, "r²SCAN+rVV10": -16.9, "PBEsol": -16.7, "RPBE": -15.7}}, "the lone vacancy, in r²SCAN": "Its lowest form found isn't the plain one. Site with no atom of its own within 0.7 Å: Al (2.9 Å from the emptied site). An atom of Al (0.1 Å from the emptied site) stands on a site of Ti.", "in r²SCAN": {"form": "The guest is on a site of Al, 0.08 Å from its centre. An atom of Al (3.1 Å from the guest) stands on a site of Ti.", "guest's nearest atoms' distances, Å": {"Ti": [2.83, 2.83, 2.85, 2.94, 2.94], "Al": [3.15, 3.3, 3.3, 3.31, 3.31, 3.33, 3.33]}, "guest's Bader charge, e": -0.99, "guest's Bader volume, Å³": 30.2, "quanta of the guest's vibrations, meV": [13, 13, 16], "relaxation volume, Å³": 2.4, "strain energy of the fixed cell, eV": 0.0, "atoms around the guest (x y z from it, Å)": "Ti 0.02 1.80 -2.18; Ti -1.55 -0.92 -2.18; Ti 1.58 -0.91 -2.19; Ti 0.02 1.80 2.33; Ti -1.55 -0.92 2.33; Al 1.69 -0.98 2.47; Al -1.70 2.83 0.07; Al -3.30 0.06 0.07; Al -1.57 -2.92 0.08; Al 1.75 2.82 0.08; Al 1.62 -2.91 0.08; Al 3.33 0.05 0.08"}}}, "notes_on_the_results": {"doubts": ["In the lowest interstitial at least one of the host's atoms has left its own site, which may take a high barrier. The values assume that such an atom stays near, though it may go off altogether and leave the guest with a vacancy."]}, "run_times": ["a perfect crystal, relaxed in r²SCAN in VASP, 5 runs (1 to 8 atoms): 50 to 968 s each on 32 vCPUs (AMD EPYC).", "a perfect crystal, relaxed in PBEsol in VASP, 4 runs (1 to 8 atoms): 27 to 442 s each on 32 vCPUs (AMD EPYC).", "a perfect crystal, relaxed in RPBE in VASP, 4 runs (1 to 8 atoms): 27 to 431 s each on 32 vCPUs (AMD EPYC, Intel Xeon).", "a perfect crystal, relaxed in r²SCAN+rVV10 in VASP, 4 runs (1 to 8 atoms): 52 to 837 s each on 32 vCPUs (AMD EPYC).", "a reference gas, relaxed in r²SCAN in VASP, with its vibrations, 3 runs (2 atoms): 191 to 381 s each on 16 vCPUs (AMD EPYC, Intel Xeon).", "a reference gas, relaxed in PBEsol in VASP, with its vibrations, 3 runs (2 atoms): 65 to 195 s each on 16 vCPUs (AMD EPYC).", "a reference gas, relaxed in RPBE in VASP, with its vibrations, 3 runs (2 atoms): 65 to 102 s each on 16 vCPUs (AMD EPYC).", "a reference gas, relaxed in r²SCAN+rVV10 in VASP, with its vibrations, 3 runs (2 atoms): 435 to 550 s each on 16 vCPUs (AMD EPYC, Intel Xeon).", "single points in r²SCAN and r²SCAN+rVV10 in VASP, with Bader charges by critic2, and r²SCAN's levels on the fine mesh, 14 runs (127 to 129 atoms): 1,957 to 9,839 s each on 32 vCPUs (AMD EPYC, Intel Xeon).", "a PBEsol single point in VASP, on the coarse mesh, 14 runs (127 to 129 atoms): 731 to 1,423 s each on 16 vCPUs (AMD EPYC, Intel Xeon).", "a RPBE single point in VASP, on the coarse mesh, 14 runs (127 to 129 atoms): 847 to 1,665 s each on 16 vCPUs (AMD EPYC, Intel Xeon).", "a search for forms and paths with the learned potential PET-OMat-S 1.0, which only proposes structures (129 atoms): 1,525 s on 8 vCPUs (Intel Xeon).", "a search for forms and paths with the learned potential PET-MAD-S 1.6, which only proposes structures (129 atoms): 1,895 s on 8 vCPUs (Intel Xeon).", "the choice of the next runs, with any further paths from the learned potential PET-OMat-S 1.0, 25 runs: 3 to 37 s each on 4 vCPUs (AMD EPYC, Intel Xeon).", "a r²SCAN single point in VASP, to screen a proposed structure, 99 runs (127 to 129 atoms): 553 to 2,936 s each on 16 vCPUs (AMD EPYC, Intel Xeon).", "a r²SCAN relaxation in VASP, with the guest's force constants, 11 runs (128 to 129 atoms): 1,581 to 6,273 s each on 32 vCPUs (AMD EPYC, Intel Xeon).", "a r²SCAN search for a saddle in VASP, with the guest's force constants and a descent to its ends, 17 runs (129 atoms): 757 to 26,695 s each on 32 vCPUs (AMD EPYC, Intel Xeon).", "a r²SCAN search for a saddle in VASP, from an elastic band, with the guest's force constants and a descent to its ends (129 atoms): 4,199 s on 32 vCPUs (Intel Xeon).", "PBEsol single points in VASP, with and without spin, 5 runs (128 to 129 atoms): 1,589 to 2,462 s each on 16 vCPUs (AMD EPYC, Intel Xeon).", "a search for single sites' forms with the learned potential PET-MAD-S 1.6, which only proposes structures, 3 runs (127 atoms): 262 to 578 s each on 4 vCPUs (AMD EPYC).", "a search for single sites' forms with the learned potential PET-OMat-S 1.0, which only proposes structures, 6 runs (127 atoms): 17 to 530 s each on 4 vCPUs (AMD EPYC, Intel Xeon).", "a r²SCAN relaxation in VASP, 3 runs (127 atoms): 883 to 1,809 s each on 32 vCPUs (AMD EPYC).", "a search for the guest's forms at a vacancy with the learned potential PET-OMat-S 1.0, which only proposes structures, 6 runs (128 atoms): 124 to 375 s each on 8 vCPUs (AMD EPYC, Intel Xeon).", "a search for the guest's forms at a vacancy with the learned potential PET-MAD-S 1.6, which only proposes structures, 3 runs (128 atoms): 188 to 379 s each on 8 vCPUs (AMD EPYC, Intel Xeon)."]}